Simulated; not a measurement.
{"property": "ideal strength in uniaxial strain", "host": "GeTe", "host_structure": "polar rhombohedral", "load": "uniaxial strain normal to (1 0 -1 0)", "series": ["Ideal strengths of polar rhombohedral GeTe", "The ideal strength of polar rhombohedral crystals in uniaxial strain normal to (1 0 -1 0)"], "definition": "The crystal is stretched along z, the normal to (1 0 -1 0), with that plane's lattice held, as in a film on a rigid substrate. Its atoms relax, and its planes may slide. The x axis is along [-1 2 -1 0]. The ideal strength is the first peak of the true stress against the engineering strain, along a path that keeps the cell's periodicity and the symmetry that the load leaves. It is an upper bound for a crystal with no defects, and real ones usually fail far below it.", "method": "r²SCAN, PBEsol and RPBE each relaxed the crystal and followed its own path, in VASP 6.6.1 (a patched build), in a cell of 2 atoms with 5,832 k-points and Gaussian smearing of 0.1 eV. All values are from plane waves to 600 eV and the PAW datasets Ge_d_GW and Te (but Te_GW in HSE06). Stresses were corrected for the basis's Pulay stress. An optimiser of ours relaxed whatever the load's symmetry leaves free, until what was left should change the stress by about 1% or 0.02 GPa, though a point, even the peak, can be some 6% high where the crystal is about to give way. The highest point was then nudged, within that symmetry, and relaxed again more tightly. A fall of under 2% or 0.03 GPa isn't counted as a peak. The peak is the highest calculated point, so its strain can be off by half a step, and its stress can be about 2% low. HSE06 is a single point at r²SCAN's peak, on 125 k-points. Its stress is the slope of its energy along that path, with r²SCAN's change to the finer mesh added, so it only estimates its own peak. The runs had no spin. r²SCAN's path was tested near its highest stress, and further back if it was unstable there. The test took the phonons by finite displacements (Phonopy), at the 16 wavevectors of a supercell of 32 atoms with 36 k-points, and long waves in every direction from the elastic constants under that stress. It misses instabilities at other wavevectors, and any that has healed by that strain. Wavevectors are in the conventional cell's reciprocal vectors. Gaps are those on the k-mesh. There is no spin–orbit coupling, zero-point motion or temperature.", "known_errors": "Values of this sort haven't been checked against measurements. In a sample of cases, a finer k-mesh with less smearing moved most peaks by under 1%, but several metals' by up to 7%. Where a curve pauses, the mesh can also decide whether that pause counts as the first peak, and so change the value severalfold. Single points in a second code, our DFT code, on the same structures gave most peak stresses within 2%, and all over 1 GPa within 6%. Where PBEsol's peak was estimated in the same way as HSE06's, as a test, it missed that functional's own by 1% at the median, but by over 10% in a few cases.", "doubts": ["Some of these results are doubtful; see the notes after them."], "peak_stress_GPa": {"r2SCAN": 1.98, "PBEsol": 1.24, "RPBE": 1.65, "HSE06": 2.62}, "agreement": "The methods span 1.38 GPa, or 74% of their mean size.", "strain_at_the_peak_percent": {"r2SCAN": 3.0, "PBEsol": 1.65, "RPBE": 3.4}, "how_the_path_ends": {"r2SCAN": "The stress passes through a smooth peak.", "PBEsol": "The stress falls steeply or the crystal gives way between the peak and a strain of 1.88%.", "RPBE": "The stress falls steeply or the crystal gives way between the peak and a strain of 3.8%."}, "earlier_instability": "In r²SCAN no tested phonon or long wave is clearly unstable at a strain of 3.0%, where the stress is 100% of its highest.", "peak_stress_over_modulus_under_this_load_r2SCAN": 0.025, "unstrained_crystal": {"space_group": "R3m (160)", "conventional_cell_to_which_the_indices_refer": {"r2SCAN": {"a_ang": 4.19, "c_ang": 11.051, "gamma": 120.0}, "PBEsol": {"a_ang": 4.164, "c_ang": 10.444, "gamma": 120.0}, "RPBE": {"a_ang": 4.261, "c_ang": 11.35, "gamma": 120.0}}, "modulus_under_this_load_from_the_elastic_constants_r2SCAN_GPa": 81, "the_same_from_a_parabola_through_the_path's_first_three_points_r2SCAN_GPa": 88, "structure_r2SCAN": {"cell_ang": [[0.0, 3.684, 2.419], [2.095, 3.684, -1.209], [-2.095, 3.684, -1.209]], "atoms_ang": ["Ge 0.000 2.564 0.000", "Te 0.000 8.487 0.000"]}}, "path_r2SCAN": {"columns": ["strain_percent", "stress_GPa", "energy_meV_per_atom", "volume_change_percent", "the_Ge–Te_bond_that_stretches_most_ang", "gap_eV"], "rows": ["0.0 | 0.01 | 0.0 | 0.0 | 2.817 | 0.59", "1.2 | 0.97 | 1.1 | 1.2 | 2.84 | 0.57", "2.1 | 1.54 | 3.1 | 2.1 | 2.867 | 0.58", "2.6 | 1.77 | 4.4 | 2.6 | 2.882 | 0.58", "3.0 | 1.98 | 5.9 | 3.0 | 2.901 | 0.6", "3.4 | 1.94 | 7.3 | 3.4 | 2.935 | 0.64", "3.8 | 1.81 | 8.5 | 3.8 | 2.971 | 0.68", "4.5 | 1.42 | 10.6 | 4.5 | 3.046 | 0.73", "6.0 | 1.22 | 14.0 | 6.0 | 3.141 | 0.73"]}, "tests_of_stability_r2SCAN": {"columns": ["strain_percent", "lowest_phonon", "stiffness_of_the_softest_long_wave_GPa"], "rows": ["3.0 | 1.28 THz at q = (0.25, 0, 1) | 0.6"]}, "path_PBEsol_strain_percent_and_stress_GPa": "0.0 0.0; 0.6 0.54; 1.2 1.08; 1.65 1.24; 1.88 0.76", "path_RPBE_strain_percent_and_stress_GPa": "0.0 0.0; 1.2 0.76; 2.1 1.28; 2.6 1.47; 3.0 1.63; 3.4 1.65; 3.8 1.45", "at_the_highest_stress_r2SCAN": {"space_group": "Cm (8)", "stresses_xx_yy_zz_yz_xz_xy_GPa_tension_positive": [0.99, 0.5, 1.98, 0.01, 0.0, 0.0], "bonds_in_the_cell_with_their_lengths_unstrained_and_here_ang": ["1 Ge–Te: 2.82 to 2.90", "2 Ge–Te: 3.30 to 3.37", "2 Ge–Te: 2.82 to 2.81", "1 Ge–Te: 3.30 to 3.26"], "structure": {"cell_ang": [[0.0, 3.755, 2.492], [2.095, 3.648, -1.246], [-2.095, 3.648, -1.246]], "atoms_ang": ["Ge 0.000 2.555 -0.037", "Te 0.000 8.496 0.037"]}}, "gaps_there_on_HSE06's_mesh_eV": {"HSE06": 1.0, "r2SCAN": 0.83}, "notes_on_the_results": {"doubts": ["HSE06's estimate is rough, since on its coarser k-mesh the same estimate of r²SCAN's own stress is 9% off.", "The functionals peak at very different strains, so they may not fail in the same way."]}, "run_times": ["r²SCAN relaxation of the crystal, in VASP (2 atoms): 570 s on 16 vCPUs (AMD EPYC).", "r²SCAN relaxations along the path, in VASP, 4 runs (2 atoms): 1,141 to 1,669 s each on 16 vCPUs (AMD EPYC).", "HSE06 single point at the peak, in VASP (2 atoms): 358 s on 32 vCPUs (AMD EPYC).", "r²SCAN single point at the peak, in VASP (2 atoms): 26 s on 16 vCPUs (Intel Xeon).", "r²SCAN phonons and stiffness of the unstrained crystal, in VASP (32 atoms): 3,924 s on 32 vCPUs (AMD EPYC).", "r²SCAN phonons and stiffness of the strained crystal, in VASP (32 atoms): 5,361 s on 32 vCPUs (Intel Xeon).", "PBEsol relaxation of the crystal, in VASP (2 atoms): 159 s on 16 vCPUs (AMD EPYC).", "PBEsol relaxations along the path, in VASP, 2 runs (2 atoms): 1,104 to 1,394 s each on 16 vCPUs (AMD EPYC).", "RPBE relaxation of the crystal, in VASP (2 atoms): 196 s on 16 vCPUs (AMD EPYC).", "RPBE relaxations along the path, in VASP, 2 runs (2 atoms): 539 to 1,510 s each on 16 vCPUs (AMD EPYC)."]}